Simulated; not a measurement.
{"property": "nucleation of a metal on a surface: a small cluster, flat against heaped", "metal": "Cu", "atoms": 4, "substrate": "bare wurtzite ZnO(10-10)", "series": ["Cu clusters on bare wurtzite ZnO(10-10), by the number of atoms", "Clusters of 4 atoms on bare wurtzite ZnO(10-10), by the metal", "Clusters of 4 Cu atoms, by the substrate"], "slab": "The slab was cut from the bulk crystal, with 4 bilayers, of which the lowest 2 are held. Its back is bare and relaxed. Its cell has 128 atoms.", "method": "Plane-wave PAW DFT, with a dipole correction, a 2×2 k-mesh shifted off Γ and 0.03 eV of Gaussian smearing, from which the energies are extrapolated to none. r²SCAN+rVV10 (cutoff 570 eV) chose the structures. PBEsol (510 eV) and rev-vdW-DF2 (510 eV) relaxed those again wherever they give a value, with no wider search. All are on r²SCAN+rVV10's lattice. HSE06+D3(BJ) (510 eV) gives single points on r²SCAN+rVV10's structures. In the DFT code each final energy had a search for lower electronic states with collinear spins, which doesn't try every magnetic order. There is no spin–orbit, zero-point or thermal term, and no vibrations were calculated. The free atom is in each method's lowest state, which needn't be the real atom's.", "search": "The learned potentials PET-MAD-S v1.6.0 and PET-OMat-S v1.0.0 (with D3) and a third one relaxed 450 random, grown and altered starts, and any that split or came within 4.3 Å of its periodic image was dropped. r²SCAN+rVV10 at 450 eV on a 1×1 k-mesh shifted off Γ began to relax 16 of their low structures, and went on with 8, of which 4 had the full settings. A potential also chose some of the relaxations' steps, but every structure here ends on DFT's own forces (at most 0.06 eV/Å, or 0.08 in the other relaxed methods).", "definitions": "A cluster is heaped if an atom sits on top of others, or stands over 1.2 Å above one and clearly further from the slab, so an upright one counts. Any other is called flat, and can be tilted, puckered or even three-dimensional. Either may be a saddle. One under which a bond of the slab has parted counts apart, as reacted. Reactions, alloying and defects weren't searched for. But for their difference, the energies are of the lower of flat and heaped, and a positive binding is a gain.", "known_errors": "This method missed our own marks against measurements. In r²SCAN+rVV10, dimers' binding on metals had a median error of 47% (0.09 eV; always guessing the measured median gives 34%), too strong in 6 of 14, with the right sign in 10 of 11 changes over 0.1 eV. Lone atoms' binding, nearly all on metals, had a median error of 26% (0.53 eV; always guessing the measured median gives 15%), too strong in 21 of 26, with the right sign in 48 of 62 changes over 0.1 eV. Whether the flat cluster of six is the lower gave the observed wetting in 50 of 59 pairs, and wrongly said 'wets' in 9 and 'does not wet' in 0, while guessing that metals alone are wetted gets 50. No nitride, silica or passivated face was among these. A search of twice the effort from another seed, on 25 random pairs of this sort, ended over 0.1 eV lower for 8 of 129 structures and as much higher for 1 (by at most 1.2 eV, or 11% of that one's binding against free atoms). It found 6 forms that the first hadn't, and missed 3. With a denser mesh (and a metal one layer thicker) or a wider sheet, the binding per atom of 12 clusters of four against free atoms moved by at most 0.09 eV (2%). Heaped less flat moved by at most 0.11 eV (10% of its mean size), but for one case whose new search missed the lowest heap, by 2.0 eV.", "note": "Its flat form's atoms differ in height by 1.0 Å, so that form isn't a level layer.", "energies_eV": {"heaped less flat, for the whole cluster (positive if flat is lower)": {"r²SCAN+rVV10": 0.55, "PBEsol": 0.49, "rev-vdW-DF2": 0.39, "HSE06+D3(BJ)": 0.46}, "binding per atom, against lone adatoms": {"r²SCAN+rVV10": 0.8, "PBEsol": 0.91, "rev-vdW-DF2": 0.77, "HSE06+D3(BJ)": 0.78}, "binding of the last atom, against a lone adatom": {"r²SCAN+rVV10": 1.07, "PBEsol": 1.21, "rev-vdW-DF2": 1.06}, "energy per atom over the bulk metal": {"r²SCAN+rVV10": 1.23, "PBEsol": 1.24, "rev-vdW-DF2": 1.04}, "binding per atom, against free atoms": {"r²SCAN+rVV10": 2.91, "PBEsol": 2.83, "rev-vdW-DF2": 2.55, "HSE06+D3(BJ)": 2.45}, "binding against two clusters, of 2 and 2 atoms": {"r²SCAN+rVV10": 0.95, "PBEsol": 0.99, "rev-vdW-DF2": 0.72, "HSE06+D3(BJ)": 0.8}}, "agreement_on_the_sign": {"heaped less flat, for the whole cluster (positive if flat is lower)": "all 4 methods agree", "binding per atom, against lone adatoms": "all 4 methods agree"}, "structures_in_r²SCAN+rVV10": {"surface_cell_ang": [[12.9, 0.0], [0.0, 10.39]], "flat": {"shape": "planar", "raised_atoms": 0, "distances_between_neighbours_ang": [2.29, 2.32, 2.34, 2.37, 2.64], "each_atom's_nearest_in_the_slab_ang": ["O 1.89", "Zn 2.45", "Zn 2.49, Zn 2.71", "O 1.91"], "heights_over_the_clean_slab's_highest_atom_but_H_ang": [1.41, 2.37, 2.15, 1.36], "largest_move_of_a_slab_atom_but_H_ang": 0.54, "bader_charge_e": 0.46, "atoms'_Hirshfeld_moments_muB": [0.0, 0.0, 0.0, 0.0], "moment_of_the_cell_muB": 0.0, "highest_filled_and_lowest_empty_level_on_the_mesh_from_the_vacuum_eV": [-4.73, -3.77], "binding_within_the_cluster_lifted_off_and_frozen_eV": 6.6, "binding_of_that_frozen_cluster_to_the_slab_eV": 5.03, "distance_to_its_periodic_image_ang": 8.6, "atoms_from_its_middle_ang": ["Cu 0.77 -0.89 -0.41", "Cu 1.73 0.99 0.55", "Cu -0.63 0.83 0.32", "Cu -1.87 -0.93 -0.46"], "nearest_slab_atoms_ang": ["O 1.01 -2.16 -1.80", "O -2.19 -2.23 -1.82", "Zn -2.12 1.16 -1.65", "Zn 1.02 1.20 -1.79", "Zn -0.60 -1.43 -2.77", "Zn -3.83 -1.47 -2.66", "Zn 2.67 -1.47 -2.67", "O -0.53 0.51 -2.83", "O -3.73 0.47 -2.73", "O 1.04 3.09 -1.85", "O 2.62 0.48 -2.79"]}, "heaped": {"shape": "planar", "raised_atoms": 1, "distances_between_neighbours_ang": [2.23, 2.3, 2.35, 2.39], "each_atom's_nearest_in_the_slab_ang": ["Zn 4.01", "Zn 2.49, Zn 2.78", "O 1.85", "O 1.91"], "heights_over_the_clean_slab's_highest_atom_but_H_ang": [3.84, 2.2, 1.77, 1.35], "largest_move_of_a_slab_atom_but_H_ang": 0.56, "bader_charge_e": 0.38, "atoms'_Hirshfeld_moments_muB": [0.0, 0.0, 0.0, 0.0], "moment_of_the_cell_muB": 0.0, "highest_filled_and_lowest_empty_level_on_the_mesh_from_the_vacuum_eV": [-4.84, -3.74], "binding_within_the_cluster_lifted_off_and_frozen_eV": 6.24, "binding_of_that_frozen_cluster_to_the_slab_eV": 4.85, "distance_to_its_periodic_image_ang": 7.3, "atoms_from_its_middle_ang": ["Cu -0.94 0.72 1.55", "Cu 0.45 -0.23 -0.09", "Cu -1.09 1.54 -0.52", "Cu 1.58 -2.04 -0.94"], "nearest_slab_atoms_ang": ["O -1.24 1.94 -2.32", "O 1.99 -3.37 -2.25", "Zn 1.93 0.01 -2.08", "Zn -1.11 -0.06 -2.38", "Zn 0.38 -2.61 -3.20", "O 0.41 -0.67 -3.36", "Zn 3.61 -2.61 -3.10", "Zn 0.43 2.47 -3.19", "O 3.54 -0.66 -3.18", "O -1.19 -3.25 -2.30", "Zn -2.89 2.54 -3.15"]}}, "states_in_HSE06+D3(BJ)": {"flat": {"moment_of_the_cell_muB": 0.0, "highest_filled_and_lowest_empty_level_on_the_mesh_from_the_vacuum_eV": [-4.88, -3.21]}, "heaped": {"moment_of_the_cell_muB": 0.0, "highest_filled_and_lowest_empty_level_on_the_mesh_from_the_vacuum_eV": [-5.07, -3.23]}, "clean slab": {"band_edges_from_the_vacuum_on_a_2x2_mesh_through_Gamma_eV": [-6.7, -4.17]}, "D3's_part_of_heaped_less_flat_which_can_jump_with_coordination_eV": 0.18}, "lone_adatom": {"binding_against_the_free_atom_eV": {"r²SCAN+rVV10": 2.1, "PBEsol": 1.92, "rev-vdW-DF2": 1.79, "HSE06+D3(BJ)": 1.67}, "in_r²SCAN+rVV10": {"each_atom's_nearest_in_the_slab_ang": ["O 1.87"], "heights_over_the_clean_slab's_highest_atom_but_H_ang": [1.38], "largest_move_of_a_slab_atom_but_H_ang": 0.44, "bader_charge_e": 0.24, "atoms'_Hirshfeld_moments_muB": [0.6], "moment_of_the_cell_muB": 1.0, "highest_filled_and_lowest_empty_level_on_the_mesh_from_the_vacuum_eV": [-5.1, -4.19]}}, "free_atom's_unpaired_electrons": {"r²SCAN+rVV10": 1.0, "PBEsol": 1.0, "rev-vdW-DF2": 1.0, "HSE06+D3(BJ)": 1.0}, "bulk_metal_cohesive_energy_eV": {"r²SCAN+rVV10": 4.14, "PBEsol": 4.08, "rev-vdW-DF2": 3.6}, "clean_slab_in_r²SCAN+rVV10": {"band_edges_from_the_vacuum_on_a_2x2_mesh_through_Gamma_eV": [-5.91, -4.65]}, "other_runs": "Those of the lone adatom, the clean slab and the other references are in this pair's record of two atoms, and each smaller cluster's in its own.", "run_times": ["relaxations with a learned potential, and not DFT, 5 runs (132 atoms): 1 to 19 s each on one shared H100.", "search for a cluster's structures on the learned potential PET-MAD-S v1.6.0 (132 atoms): 645 s on 8 vCPUs (AMD EPYC).", "search for a cluster's structures on the learned potential PET-OMat-S v1.0.0 (132 atoms): 504 s on 8 vCPUs (AMD EPYC).", "r²SCAN+rVV10 points of a first look at a cluster, in the DFT code, 8 runs (132 atoms): 128 to 254 s each on 8 vCPUs (AMD EPYC, Intel Xeon).", "r²SCAN+rVV10 points of a first look at a cluster (first steps chosen on PET-MAD-S v1.6.0, corrected to them), in the DFT code, 3 runs (132 atoms): 195 to 296 s each on 8 vCPUs (AMD EPYC, Intel Xeon).", "r²SCAN+rVV10 points of a first look at a cluster (first steps chosen on PET-OMat-S v1.0.0, corrected to them), in the DFT code, 5 runs (132 atoms): 149 to 298 s each on 8 vCPUs (AMD EPYC, Intel Xeon).", "r²SCAN+rVV10 points that relax a cluster, in the DFT code, 4 runs (132 atoms): 60 to 104 s each on 8 vCPUs (AMD EPYC, Intel Xeon).", "r²SCAN+rVV10 points that relax a cluster (first steps chosen on PET-MAD-S v1.6.0, corrected to them), in the DFT code, 2 runs (132 atoms): 57 to 118 s each on 8 vCPUs (AMD EPYC).", "r²SCAN+rVV10 points that relax a cluster (first steps chosen on PET-OMat-S v1.0.0, corrected to them), in the DFT code, 2 runs (132 atoms): 87 to 204 s each on 8 vCPUs (AMD EPYC, Intel Xeon).", "r²SCAN+rVV10 points that relax a cluster, with the search for lower states, in the DFT code, 2 runs (132 atoms): 513 to 644 s each on 16 vCPUs (AMD EPYC).", "r²SCAN+rVV10 points that relax a cluster, with the search for lower states (first steps chosen on PET-MAD-S v1.6.0, corrected to them), in the DFT code, 2 runs (132 atoms): 458 to 761 s each on 16 vCPUs (AMD EPYC, Intel Xeon).", "PBEsol points that relax a cluster, with the search for lower states, in the DFT code, 2 runs (132 atoms): 216 to 238 s each on 16 vCPUs (AMD EPYC).", "rev-vdW-DF2 points that relax a cluster, with the search for lower states, in the DFT code, 2 runs (132 atoms): 267 to 684 s each on 16 vCPUs (AMD EPYC, Intel Xeon).", "HSE06+D3(BJ) single point of a cluster on its slab, with the search for lower states, in the DFT code, 2 runs (132 atoms): 73 to 76 s each on one H200.", "r²SCAN+rVV10 single points of a cluster lifted off its slab, with the search for lower states, in the DFT code, 2 runs (4 atoms): 92 to 135 s each on 8 vCPUs (AMD EPYC, Intel Xeon)."]}